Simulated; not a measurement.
{"formula": "Ba2YAlSe5", "space_group": "P-1", "property": "orbital make-up of the electronic states", "method": {"name": "r²SCAN+rVV10, with Löwdin's projections of the states", "program": "our DFT code", "known_error": "In our tests on 61 crystals, our DFT code and VASP agreed within 0.05 eV on a centre and 1 point on a share nine times in ten, but another choice of orbitals often changes a share by 10 to 60% of itself, and typically moves a centre by 0.1 eV, or by 0.3 for an early metal's d and 0.7 for a metal's p."}, "notes": ["Our DFT code projects the states on free atoms' orbitals, made orthogonal by Löwdin's method, and our own script averages over energy, so counts and shares are approximate.", "A shell's centre is the mean energy of the middle 80% of its filled states, over all its element's atoms, and its marks are the means around their 10% and 90% points. Its count includes its share of the bonds, so a formally empty shell has one too.", "Energies are from the valence-band top, and states are counted down to −17 eV. A shell may have gaps between its marks, so its centre is a mean and needn't be a level. Weight in a distant band can pull a mark far out, and the centre too.", "The shares of the highest filled and the lowest empty state are means over any states that are degenerate with them. Those within 0.3 eV can differ, since a flatter band nearby can outweigh that state.", "The rest of the states lies in shells that aren't named, such as most elements' outer s, or in no orbital, as between the atoms. Most metals' empty p shells aren't projected on, so their neighbours' counts and shares take in part of that weight.", "The empty d shell of Ba is projected on for the shares, and not for the counts.", "The d shells of Ba and Y are wide enough to take in part of the neighbours' states, so their weight in the filled states can be too high.", "These states are calculated without spin–orbit coupling, which would split Ba 5p and Se 4p.", "The remaining notes are on the crystal's structure and ground state.", "The gap in r²SCAN+rVV10 is typically 20 to 30% too narrow, by our tests."], "structure": {"cell": {"a": 7.293, "b": 8.683, "c": 9.424, "alpha": 103.57, "beta": 102.9, "gamma": 107.46}, "sites": [["Ba", "2i", 0.1308, 0.4759, 0.2893], ["Ba", "2i", 0.1627, 0.991, 0.2951], ["Y", "2i", 0.4977, 0.2295, 0.998], ["Al", "2i", 0.3044, 0.3717, 0.6899], ["Se", "2i", 0.008, 0.7582, 0.5057], ["Se", "2i", 0.2037, 0.9108, 0.9453], ["Se", "2i", 0.2117, 0.4076, 0.9252], ["Se", "2i", 0.4815, 0.6499, 0.6876], ["Se", "2i", 0.488, 0.1866, 0.6852]], "relaxed_in": "r²SCAN+rVV10", "starting_structure": "a guess, made by putting other elements into another crystal's structure, and relaxing or resizing it with learned potentials"}, "values": {"filled_shells": {"Ba 5p": {"electrons_per_atom": 6.0, "centre_eV": -12.28, "lower_mark_eV": -12.9, "upper_mark_eV": -11.3}, "Y 4d": {"electrons_per_atom": 1.8, "centre_eV": null, "lower_mark_eV": null, "upper_mark_eV": -0.9}, "Al 3p": {"electrons_per_atom": 1.8, "centre_eV": null, "lower_mark_eV": null, "upper_mark_eV": -2.0}, "Se 4p": {"electrons_per_atom": 5.0, "centre_eV": -1.64, "lower_mark_eV": -3.4, "upper_mark_eV": -0.5}}, "shares_within_0.3_eV_of_the_valence_band_top_percent": {"Se 4p": 91, "Ba 5d": 3, "Y 4d": 3, "the rest": 3}, "shares_within_0.3_eV_of_the_conduction_band_bottom_percent": {"Y 4d": 48, "Ba 5d": 38, "Se 4p": 6, "Al 3p": 1, "the rest": 8}, "shares_of_the_highest_filled_state_percent": {"Se 4p": 94, "Y 4d": 3, "Ba 5d": 1, "the rest": 2}, "shares_of_the_lowest_empty_state_percent": {"Y 4d": 44, "Ba 5d": 44, "Se 4p": 3, "Al 3p": 1, "the rest": 7}}, "ground_state": {"method": "r²SCAN+rVV10", "program": "our DFT code", "energy_above_hull_meV_per_atom": 0, "magnetic_order": "none"}, "notes_on_the_results": {"notes": ["Part of Y 4d lies far down, among the s bands, which pull its lower mark down to −10.8 eV, and can pull its centre too, which comes out at −2.69 eV, so neither is given as a value.", "Part of Al 3p lies far down, among the s bands, which pull its lower mark down to −12.6 eV, and can pull its centre too, which comes out at −5.84 eV, so neither is given as a value.", "The highest energy at which Ba 5p holds most of the states is −11.88 eV, with no empty range between that and the next filled states."]}, "run_times": {"this_property": ["Our DFT code, r²SCAN+rVV10 single point with density of states, 2 runs (18 atoms, 48 k-points, 441-point k-mesh for the density of states): 2.0 to 2.1 min each on 16 vCPUs (AMD EPYC).", "Of these, the runs added for the analysis of the shells (methods run: r²SCAN+rVV10) used 34 vCPU-minutes.", "Of these, the runs added for the analysis of the band edges (methods run: r²SCAN+rVV10) used 31 vCPU-minutes.", "A calculation may also rest on runs that weren't added for it."]}}